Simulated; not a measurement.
{"series": "Selective deposition: Hf(NMe₂)₄ [tetrakis(dimethylamido)hafnium] on a layer of IMe [1,3-dimethylimidazol-2-ylidene] on each surface", "what_changes": "the surface", "about": "These values are gathered from the members' own records, and the series may have further members that aren't given here. A pair of members is compared in the methods that have both. The methods disagree on it if two put it in opposite orders, each by more than any stated margin, and it's otherwise too close to tell if one is within that margin. Signs are counted likewise. A percentage is null where the mean size is within the margin. Agreement between methods doesn't show that they're right.", "quantities": [{"quantity": "the whole precursor's adsorption energy on the full layer, in eV", "methods_and_checks": ["Plane-wave PAW DFT on slabs in the DFT code. Learned potentials proposed the structures, r²SCAN+rVV10 converged them, and any other method is a single point on those. Energies have no zero-point terms. Each member has the fastest of its searched reactions, by transition-state theory at 250 °C and 10 Pa, so the sort can change along the series. A product can fall back until its by-product leaves, or until a further step uses it up, which is assumed to take a second. An H atom that splits off an arriving molecule on a metal is assumed not to return. The layer is one packing in a small periodic cell, on an ideal slab, and a missing molecule repeats in every cell. A real layer has a range of gaps, and boundaries and dirt, and can spread aside to make room. A co-reactant can also change it, as by hydrolysing a silane's remaining ligands. So these numbers don't say whether a real film grows. No barrier in a layer has been checked against a measurement. Forty cases on layers were searched again, from another seed and with twice the effort. In r²SCAN+rVV10, 76 bound states moved by 0.06 eV on average (5% of the binding), and three were lower by 0.2 to 0.9 eV. 126 reactions' tops moved by 0.15 eV (13% of their mean distance from the gas's level): 12 were lower by 0.2 to 1.3 eV, and 14 higher by 0.2 to 1.0. So the fastest rate at 250 °C moved over a hundredfold on 17 of 75 faces. Both searches share their potentials and their rules for sites, and can miss the same path. These are calculated steps on ideal slabs, and no forecast of whether or where a film grows, even where the methods agree. A rule that we built on such steps called 22 of 50 published cases of selective deposition rightly (44%), where always saying “no selectivity” gets 25."], "members": [{"member": "amorphous HfO₂ with 6.7 OH per nm²", "r²SCAN+rVV10": -2.17, "rev-vdW-DF2": -1.68, "optB88-vdW": -2.13, "HSE06-D3(BJ)": -2.13, "ωB97M-V": -2.4}, {"member": "amorphous SiO₂ with 4.1 OH per nm²", "r²SCAN+rVV10": -1.41, "rev-vdW-DF2": -1.14, "optB88-vdW": -1.47, "HSE06-D3(BJ)": -1.32, "ωB97M-V": -1.47}, {"member": "bare Cu(111)", "r²SCAN+rVV10": -0.77, "rev-vdW-DF2": -0.61, "optB88-vdW": -0.94}, {"member": "bare Ru(0001)", "r²SCAN+rVV10": -0.74, "rev-vdW-DF2": -0.59, "optB88-vdW": -0.87}, {"member": "bare W(110)", "r²SCAN+rVV10": -0.75, "rev-vdW-DF2": -0.59, "optB88-vdW": -0.88}], "agreement": {"margin": 0.1, "all methods": {"on_each_member's_sign": {"agree": 5, "disagree": 0}, "on_each_pair's_order": {"agree": 7, "disagree": 0, "too_close_to_tell": 3}}, "rev-vdW-DF2 against r²SCAN+rVV10": {"on_each_member's_sign": {"agree": 5, "disagree": 0}, "on_each_pair's_order": {"agree": 7, "disagree": 0, "too_close_to_tell": 3}, "mean_difference": 0.246, "mean_absolute_difference_as_percent_of_the_mean_size": 21.1, "mean_absolute_difference_in_changes_between_members_as_percent_of_their_mean_size": 22.4}, "optB88-vdW against r²SCAN+rVV10": {"on_each_member's_sign": {"agree": 5, "disagree": 0}, "on_each_pair's_order": {"agree": 7, "disagree": 0, "too_close_to_tell": 3}, "mean_difference": -0.09, "mean_absolute_difference_as_percent_of_the_mean_size": 9.1, "mean_absolute_difference_in_changes_between_members_as_percent_of_their_mean_size": 13.9}, "HSE06-D3(BJ) against r²SCAN+rVV10": {"on_each_member's_sign": {"agree": 2, "disagree": 0}, "on_each_pair's_order": {"agree": 1, "disagree": 0}, "mean_difference": 0.065, "mean_absolute_difference_as_percent_of_the_mean_size": 3.6, "mean_absolute_difference_in_changes_between_members_as_percent_of_their_mean_size": 6.6}, "ωB97M-V against r²SCAN+rVV10": {"on_each_member's_sign": {"agree": 2, "disagree": 0}, "on_each_pair's_order": {"agree": 1, "disagree": 0}, "mean_difference": -0.145, "mean_absolute_difference_as_percent_of_the_mean_size": 8.1, "mean_absolute_difference_in_changes_between_members_as_percent_of_their_mean_size": 22.4}}}, {"quantity": "the energy of the fastest reaction's top on the full layer, from the reactants, in eV", "methods_and_checks": ["Plane-wave PAW DFT on slabs in the DFT code. Learned potentials proposed the structures, r²SCAN+rVV10 converged them, and any other method is a single point on those. Energies have no zero-point terms. Each member has the fastest of its searched reactions, by transition-state theory at 250 °C and 10 Pa, so the sort can change along the series. A product can fall back until its by-product leaves, or until a further step uses it up, which is assumed to take a second. An H atom that splits off an arriving molecule on a metal is assumed not to return. The layer is one packing in a small periodic cell, on an ideal slab, and a missing molecule repeats in every cell. A real layer has a range of gaps, and boundaries and dirt, and can spread aside to make room. A co-reactant can also change it, as by hydrolysing a silane's remaining ligands. So these numbers don't say whether a real film grows. No barrier in a layer has been checked against a measurement. Forty cases on layers were searched again, from another seed and with twice the effort. In r²SCAN+rVV10, 76 bound states moved by 0.06 eV on average (5% of the binding), and three were lower by 0.2 to 0.9 eV. 126 reactions' tops moved by 0.15 eV (13% of their mean distance from the gas's level): 12 were lower by 0.2 to 1.3 eV, and 14 higher by 0.2 to 1.0. So the fastest rate at 250 °C moved over a hundredfold on 17 of 75 faces. Both searches share their potentials and their rules for sites, and can miss the same path. These are calculated steps on ideal slabs, and no forecast of whether or where a film grows, even where the methods agree. A rule that we built on such steps called 22 of 50 published cases of selective deposition rightly (44%), where always saying “no selectivity” gets 25."], "members": [{"member": "amorphous HfO₂ with 6.7 OH per nm²", "note": "O–H* + Hf(NMe₂)₄ → O–Hf(NMe₂)₃* + HNMe₂.", "r²SCAN+rVV10": -2.05, "rev-vdW-DF2": -1.6, "optB88-vdW": -1.99, "HSE06-D3(BJ)": -1.98, "ωB97M-V": -2.14}, {"member": "amorphous SiO₂ with 4.1 OH per nm²", "note": "O–H* + Hf(NMe₂)₄ → O–Hf(NMe₂)₃* + HNMe₂. Its top is a constrained structure, and no saddle.", "r²SCAN+rVV10": -0.86, "rev-vdW-DF2": -0.56, "optB88-vdW": -0.93, "HSE06-D3(BJ)": -0.66, "ωB97M-V": -0.93}, {"member": "bare Cu(111)", "note": "Hf(NMe₂)₄ → C₈H₂₃HfN₄* + H*, by C–H scission. Its product has a HfC₈H₂₃N₄ with no bond to the face or the layer. Whether that would stay wasn't calculated. The single point of the reaction's top lies 0.07 eV below the run that made its structure, so the two are probably in different electronic states. Somewhere on its path inhibitors have moved across the face, with no barrier calculated for that.", "r²SCAN+rVV10": 1.04, "rev-vdW-DF2": 1.38, "optB88-vdW": 1.06}, {"member": "bare Ru(0001)", "note": "Hf(NMe₂)₄ → C₈H₂₃HfN₄* + H*, by C–H scission. Its product has a HfC₈H₂₃N₄ with no bond to the face or the layer. Whether that would stay wasn't calculated.", "r²SCAN+rVV10": 2.26, "rev-vdW-DF2": 2.46, "optB88-vdW": 2.19}, {"member": "bare W(110)", "note": "Hf(NMe₂)₄ → C₈H₂₃HfN₄* + H*, by C–H scission.", "r²SCAN+rVV10": 0.89, "rev-vdW-DF2": 1.1, "optB88-vdW": 0.78}], "agreement": {"margin": 0.1, "all methods": {"on_each_member's_sign": {"agree": 5, "disagree": 0}, "on_each_pair's_order": {"agree": 10, "disagree": 0}}, "rev-vdW-DF2 against r²SCAN+rVV10": {"on_each_member's_sign": {"agree": 5, "disagree": 0}, "on_each_pair's_order": {"agree": 10, "disagree": 0}, "mean_difference": 0.3, "mean_absolute_difference_as_percent_of_the_mean_size": 21.1, "mean_absolute_difference_in_changes_between_members_as_percent_of_their_mean_size": 6.0}, "optB88-vdW against r²SCAN+rVV10": {"on_each_member's_sign": {"agree": 5, "disagree": 0}, "on_each_pair's_order": {"agree": 10, "disagree": 0}, "mean_difference": -0.034, "mean_absolute_difference_as_percent_of_the_mean_size": 4.6, "mean_absolute_difference_in_changes_between_members_as_percent_of_their_mean_size": 4.1}, "HSE06-D3(BJ) against r²SCAN+rVV10": {"on_each_member's_sign": {"agree": 2, "disagree": 0}, "on_each_pair's_order": {"agree": 1, "disagree": 0}, "mean_difference": 0.135, "mean_absolute_difference_as_percent_of_the_mean_size": 9.3, "mean_absolute_difference_in_changes_between_members_as_percent_of_their_mean_size": 10.9}, "ωB97M-V against r²SCAN+rVV10": {"on_each_member's_sign": {"agree": 2, "disagree": 0}, "on_each_pair's_order": {"agree": 1, "disagree": 0}, "mean_difference": -0.08, "mean_absolute_difference_as_percent_of_the_mean_size": 5.5, "mean_absolute_difference_in_changes_between_members_as_percent_of_their_mean_size": 1.7}}}, {"quantity": "the whole precursor's adsorption energy on the layer with one molecule missing, in eV", "methods_and_checks": ["Plane-wave PAW DFT on slabs in the DFT code. Learned potentials proposed the structures, r²SCAN+rVV10 converged them, and any other method is a single point on those. Energies have no zero-point terms. Each member has the fastest of its searched reactions, by transition-state theory at 250 °C and 10 Pa, so the sort can change along the series. A product can fall back until its by-product leaves, or until a further step uses it up, which is assumed to take a second. An H atom that splits off an arriving molecule on a metal is assumed not to return. The layer is one packing in a small periodic cell, on an ideal slab, and a missing molecule repeats in every cell. A real layer has a range of gaps, and boundaries and dirt, and can spread aside to make room. A co-reactant can also change it, as by hydrolysing a silane's remaining ligands. So these numbers don't say whether a real film grows. No barrier in a layer has been checked against a measurement. Forty cases on layers were searched again, from another seed and with twice the effort. In r²SCAN+rVV10, 76 bound states moved by 0.06 eV on average (5% of the binding), and three were lower by 0.2 to 0.9 eV. 126 reactions' tops moved by 0.15 eV (13% of their mean distance from the gas's level): 12 were lower by 0.2 to 1.3 eV, and 14 higher by 0.2 to 1.0. So the fastest rate at 250 °C moved over a hundredfold on 17 of 75 faces. Both searches share their potentials and their rules for sites, and can miss the same path. These are calculated steps on ideal slabs, and no forecast of whether or where a film grows, even where the methods agree. A rule that we built on such steps called 22 of 50 published cases of selective deposition rightly (44%), where always saying “no selectivity” gets 25."], "members": [{"member": "bare Cu(111)", "r²SCAN+rVV10": -1.08, "rev-vdW-DF2": -0.84, "optB88-vdW": -1.21}, {"member": "bare Ru(0001)", "r²SCAN+rVV10": -1.08, "rev-vdW-DF2": -0.85, "optB88-vdW": -1.22}, {"member": "bare W(110)", "r²SCAN+rVV10": -1.03, "rev-vdW-DF2": -0.85, "optB88-vdW": -1.18}], "agreement": {"margin": 0.1, "all methods": {"on_each_member's_sign": {"agree": 3, "disagree": 0}, "on_each_pair's_order": {"agree": 0, "disagree": 0, "too_close_to_tell": 3}}, "rev-vdW-DF2 against r²SCAN+rVV10": {"on_each_member's_sign": {"agree": 3, "disagree": 0}, "on_each_pair's_order": {"agree": 0, "disagree": 0, "too_close_to_tell": 3}, "mean_difference": 0.217, "mean_absolute_difference_as_percent_of_the_mean_size": 20.4, "mean_absolute_difference_in_changes_between_members_as_percent_of_their_mean_size": null}, "optB88-vdW against r²SCAN+rVV10": {"on_each_member's_sign": {"agree": 3, "disagree": 0}, "on_each_pair's_order": {"agree": 0, "disagree": 0, "too_close_to_tell": 3}, "mean_difference": -0.14, "mean_absolute_difference_as_percent_of_the_mean_size": 13.2, "mean_absolute_difference_in_changes_between_members_as_percent_of_their_mean_size": null}}}, {"quantity": "the energy of the fastest reaction's top on the layer with one molecule missing, from the reactants, in eV", "methods_and_checks": ["Plane-wave PAW DFT on slabs in the DFT code. Learned potentials proposed the structures, r²SCAN+rVV10 converged them, and any other method is a single point on those. Energies have no zero-point terms. Each member has the fastest of its searched reactions, by transition-state theory at 250 °C and 10 Pa, so the sort can change along the series. A product can fall back until its by-product leaves, or until a further step uses it up, which is assumed to take a second. An H atom that splits off an arriving molecule on a metal is assumed not to return. The layer is one packing in a small periodic cell, on an ideal slab, and a missing molecule repeats in every cell. A real layer has a range of gaps, and boundaries and dirt, and can spread aside to make room. A co-reactant can also change it, as by hydrolysing a silane's remaining ligands. So these numbers don't say whether a real film grows. No barrier in a layer has been checked against a measurement. Forty cases on layers were searched again, from another seed and with twice the effort. In r²SCAN+rVV10, 76 bound states moved by 0.06 eV on average (5% of the binding), and three were lower by 0.2 to 0.9 eV. 126 reactions' tops moved by 0.15 eV (13% of their mean distance from the gas's level): 12 were lower by 0.2 to 1.3 eV, and 14 higher by 0.2 to 1.0. So the fastest rate at 250 °C moved over a hundredfold on 17 of 75 faces. Both searches share their potentials and their rules for sites, and can miss the same path. These are calculated steps on ideal slabs, and no forecast of whether or where a film grows, even where the methods agree. A rule that we built on such steps called 22 of 50 published cases of selective deposition rightly (44%), where always saying “no selectivity” gets 25."], "members": [{"member": "bare Cu(111)", "note": "Hf(NMe₂)₄ → C₈H₂₃HfN₄* + H*, by C–H scission. Its top is a constrained structure, and no saddle. Its product has a HfC₈H₂₃N₄ with no bond to the face or the layer. Whether that would stay wasn't calculated. The single point of the reaction's top lies 0.08 eV below the run that made its structure, so the two are probably in different electronic states. Somewhere on its path inhibitors have moved across the face, with no barrier calculated for that.", "r²SCAN+rVV10": 0.42, "rev-vdW-DF2": 0.81, "optB88-vdW": 0.49}, {"member": "bare Ru(0001)", "note": "Hf(NMe₂)₄ → C₈H₂₃HfN₄* + H*, by C–H scission.", "r²SCAN+rVV10": 0.22, "rev-vdW-DF2": 0.53, "optB88-vdW": 0.26}, {"member": "bare W(110)", "note": "Hf(NMe₂)₄ → C₈H₂₃HfN₄* + H*, by C–H scission.", "r²SCAN+rVV10": -0.35, "rev-vdW-DF2": -0.13, "optB88-vdW": -0.38}], "agreement": {"margin": 0.1, "all methods": {"on_each_member's_sign": {"agree": 3, "disagree": 0}, "on_each_pair's_order": {"agree": 3, "disagree": 0}}, "rev-vdW-DF2 against r²SCAN+rVV10": {"on_each_member's_sign": {"agree": 3, "disagree": 0}, "on_each_pair's_order": {"agree": 3, "disagree": 0}, "mean_difference": 0.307, "mean_absolute_difference_as_percent_of_the_mean_size": 92.9, "mean_absolute_difference_in_changes_between_members_as_percent_of_their_mean_size": 22.1}, "optB88-vdW against r²SCAN+rVV10": {"on_each_member's_sign": {"agree": 3, "disagree": 0}, "on_each_pair's_order": {"agree": 3, "disagree": 0}, "mean_difference": 0.0267, "mean_absolute_difference_as_percent_of_the_mean_size": 14.1, "mean_absolute_difference_in_changes_between_members_as_percent_of_their_mean_size": 13.0}}}]}